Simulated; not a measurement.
{"property": "how strain changes a point defect's energies", "host": "α-quartz", "formula": "SiO2", "defect": "Al on a site of Si paired with C on a site of O", "symbol": "Al_Si–C_O", "method": "Plane-wave PAW DFT, in a supercell of 144 sites with one k-point away from Γ, Gaussian smearing of 0.01 eV and no symmetry, at 0 K and without vibrations, dispersion or spin–orbit coupling. Each charge starts from its own lowest site, structure and spin, which a search of many sites, rebonded shapes and random moves had found in r²SCAN and HSE06, without strain and with an older build. HSE06 relaxed the atoms to 0.005 eV/Å without strain, and to 0.01 at each strain of the series. DD-r²SCAN and r²SCAN each moved the atoms again, without strain. Each method has its own lattice and elastic constants, and its cutoff's middle is 510 eV in HSE06, 570 eV in DD-r²SCAN and 570 eV in r²SCAN. DD-r²SCAN is a dielectric-dependent global hybrid on r²SCAN, whose 41.7% of exact exchange is the inverse of r²SCAN's optical permittivity. G₀W₀ gives only the slope of the host's gap, on r²SCAN's orbitals and lattice and among 4×4×2 k-points, and warned that its gap or screening isn't converged. Each relaxed cell was searched for lower electronic states. A strained one starts from the unstrained structure and magnetic order, so another form may come lower under strain. Dipoles come from the stress less the perfect supercell's, averaged over the defect's own symmetry. Charged formation energies have Kumagai and Oba's correction, with r²SCAN's static permittivity and its slope in the strain. Their dipoles take the band edge's own slope, in place of the program's estimated offset.", "known_error": "Against measurements, and as a share of their mean size, HSE06 missed the volumes of 12 dopants in Si, Ge, GaAs and diamond by 20% on average, the pressure shifts of 16 levels in Si, Ge, GaAs and InP by 19%, and the traceless dipoles of 6 defects in Si and diamond by 26%, with every clear sign right. Most of those levels' shifts are largely the band's own. No other host was checked, and so no oxide or nitride.", "definitions": "Strain and stress are positive in tension. The conventional cell's a lies along x and its b in the plane of x and y, and tensors are listed as xx, yy, zz, yz, xz and xy. The elastic dipole is minus the formation energy's slope in the strain, with the atoms' chemical potentials fixed. The relaxation volume is that energy's slope in the pressure, where 1 Å³ is 6.24 meV/GPa. It's the crystal's change of volume at a fixed number of sites. An atom's listed neighbours are only its nearest, and may leave out bonds that are over about a tenth longer. A charged defect's values depend on where its electrons go, and have the Fermi level tied to the valence band's top unless they name the conduction band. Where a strain splits either edge, dipoles and slopes take its mean, while the series takes the highest valence state and the lowest conduction one. Under biaxial strain the crystal is a film on the named plane with a free face, and under uniaxial stress a bar along the named direction with free sides, both by linear elasticity. Slopes are for the printed orientation under each equivalent plane or direction. The series takes at each sign the one that lowers the energy most, as if the defect could turn. The values hold only for the printed form and its copies under the host's symmetry. Any form on an unlike site or along an unlike bond wasn't strained, though it can lie close in energy and have slopes of the other sign.", "notes": ["In this host relaxation volumes, and the slopes that follow from them, can depend on the supercell's size. In r²SCAN a larger supercell changed 5 of 14 tested states' relaxation volumes in this host by 12 to 26%.", "A charged state's volume from the pressure series' energies is rough in this host. A level that involves a strongly relaxed state can depend on the cell. ", "By the search it can also take the charge -3, -1, 0 and +3, at which it wasn't strained.", "In HSE06 even the far atoms around the charge +1 moved by a mean 0.11 Å, so its dipole probably depends on the supercell."], "host_crystal": {"space_group": "P3_221", "a_b_c_Å": {"HSE06": [4.982, 4.982, 5.467], "DD-r²SCAN": [4.904, 4.904, 5.392], "r²SCAN": [4.919, 4.919, 5.416]}, "volume_per_atom_Å3": {"HSE06": 13.06, "DD-r²SCAN": 12.48, "r²SCAN": 12.61}, "bulk_modulus_GPa": {"HSE06": 32, "DD-r²SCAN": 36, "r²SCAN": 38}, "elastic_constants_in_HSE06_GPa": {"C11": 87, "C12": -3, "C13": 7, "C14": 20, "C24": -20, "C33": 94, "C44": 55, "C56": 20, "C66": 45}, "band_gap_eV": {"HSE06": 7.7, "DD-r²SCAN": 10.63, "r²SCAN": 6.61}, "gap_under_pressure_meV_per_GPa": {"HSE06": 105.0, "DD-r²SCAN": 129.0, "r²SCAN": 93.1, "G₀W₀": 77.2}, "dipole_to_add_per_unit_charge_for_the_conduction_band_in_HSE06_eV": [3.5, 3.5, 3.0, 0.0, 0.0, 0.0]}, "states": [{"charge": 1, "net_spin_μB": 0, "structure_in_HSE06": {"point_group_within_0.1_Å": "1", "in_words": "One C has 1 O at 1.28 Å, and lies 0.53 Å from a site of O, which in the perfect crystal has 2 neighbours at a mean 1.61 Å. One Al lies between the sites, with 2 O at 1.67 to 1.70 Å, 1 O at 1.97 Å and 1 C at 2.02 Å. One O lies between the sites, with 1 C at 1.28 Å and 1 Si at 1.75 Å. A site of Si, which in the perfect crystal has 4 neighbours at a mean 1.61 Å, is empty, with 1 C at 1.26 Å, 1 O at 1.93 Å and 1 O at 2.09 Å from its middle. A site of O, which in the perfect crystal has 2 neighbours at a mean 1.61 Å, is empty, with 1 Si at 1.63 Å from its middle. The host's other largest moves are O by 0.55 Å, O by 0.54 Å, O by 0.45 Å and O by 0.44 Å.", "nearest_atoms_Å": ["C -0.41 0.79 -0.48", "Al 1.45 0.14 -0.91", "O -0.82 0.13 0.54", "O 2.25 0.12 0.56", "Si -2.24 -0.07 1.54", "O 0.78 -1.27 -1.58", "O 2.78 0.60 -2.28", "O 4.56 -0.67 1.30", "O 4.20 -0.20 -4.43"]}, "Bader_charges_and_volumes_in_HSE06": "C -0.21 e and 14.8 Å³; Al +2.53 e and 4.1 Å³; O -1.34 e and 16.2 Å³; the perfect host's O -1.68 e and 18.2 Å³; the perfect host's Si +3.35 e and 2.7 Å³", "elastic_dipole_eV": {"HSE06": [7.4, -3.5, -7.2, 10.9, 8.6, -6.9], "DD-r²SCAN": [8.3, -2.8, -6.0, 11.1, 8.5, -6.1], "r²SCAN": [8.5, -2.0, -4.9, 10.4, 8.0, -5.4]}, "relaxation_volume_Å3": {"HSE06": -3.5, "DD-r²SCAN": 1.2, "r²SCAN": 4.2}, "relaxation_volume_with_the_Fermi_level_at_the_conduction_band_Å3": {"HSE06": 13.4, "DD-r²SCAN": 21.8, "r²SCAN": 19.1}, "slopes_of_the_formation_energy": {"meV_per_%_of_biaxial_strain": {"(0 0 1)": {"HSE06": -50, "DD-r²SCAN": -65, "r²SCAN": -76}}, "meV_per_%_of_strain_under_uniaxial_stress": {"[1 0 0]": {"HSE06": -39, "DD-r²SCAN": -45, "r²SCAN": -56}, "[1 1 0]": {"HSE06": 74, "DD-r²SCAN": 72, "r²SCAN": 59}, "[0 1 0]": {"HSE06": -107, "DD-r²SCAN": -110, "r²SCAN": -98}}}}], "agreement_of_the_methods": "Each of the defect's volumes and slopes has 3 methods. Of the 6 that aren't close to zero, they differ on the sign of 1 (the volume of the charge +1), and their range is a median 32% of the largest size.", "series_in_HSE06": {"hydrostatic_pressure": {"volume_change_%": [-1.5, 0.0, 1.5], "pressure_GPa": [0.52, 0.0, -0.45], "band_gap_eV": [7.754, 7.702, 7.649], "charge_+1": {"change_in_formation_energy_meV": [-6, 0, 19], "the_same_at_the_conduction_band_meV": [45, 0, -34], "mean_distance_from_C_to_its_1_nearest_O_Å": [1.277, 1.277, 1.278], "mean_distance_from_Al_to_its_2_nearest_O_Å": [1.687, 1.686, 1.686]}}, "biaxial_strain_on_(0 0 1)": {"strain_%": [-2.0, -1.0, 0.0, 1.0, 2.0], "stress_GPa": [-1.82, -0.88, 0.0, 0.78, 1.53], "volume_change_per_unit_strain": 1.85, "band_gap_eV": [7.834, 7.768, 7.702, 7.633, 7.55], "rise_of_the_valence_top_beyond_its_mean_slope_meV": [-1, -1, 0, 4, 21], "charge_+1": {"change_in_formation_energy_meV": [108, 52, 0, -42, -60], "the_same_at_the_conduction_band_meV": [240, 118, 0, -111, -212], "mean_distance_from_C_to_its_1_nearest_O_Å": [1.277, 1.277, 1.277, 1.277, 1.278], "mean_distance_from_Al_to_its_2_nearest_O_Å": [1.688, 1.687, 1.686, 1.685, 1.684]}}, "uniaxial_stress_along_[1 0 0]_unless_another_is_named": {"strain_%": [-1.0, 0.0, 1.0], "stress_GPa": [-0.8, 0.0, 0.8], "volume_change_per_unit_strain": 0.89, "band_gap_eV": [7.733, 7.702, 7.657], "rise_of_the_valence_top_beyond_its_mean_slope_meV": [0, 0, 13], "charge_+1": {"direction": ["[1 1 0]", null, "[0 1 0]"], "change_in_formation_energy_meV": [-68, 0, -96], "the_same_at_the_conduction_band_meV": [-37, 0, -141], "mean_distance_from_C_to_its_1_nearest_O_Å": [1.277, 1.277, 1.277], "mean_distance_from_Al_to_its_2_nearest_O_Å": [1.687, 1.686, 1.686]}}}, "run_times": ["HSE06 relaxation and search for lower states of the perfect supercell, in the DFT code (144 atoms): 24 s on one H200.", "HSE06 relaxation and search for lower states, in the DFT code (144 atoms): 27 s on one H100.", "HSE06 relaxations and searches for lower states under strain of the perfect supercell, in the DFT code, 2 runs (144 atoms): 36 to 37 s each on one H100.", "HSE06 relaxations and searches for lower states under strain of the perfect supercell, in the DFT code, 2 runs (144 atoms): 38 to 68 s each on one H200.", "HSE06 relaxations and searches for lower states under strain, in the DFT code (144 atoms): 154 s on one H100.", "DD-r²SCAN relaxation and search for lower states of the perfect supercell, in the DFT code (144 atoms): 47 s on one H200.", "DD-r²SCAN relaxation and search for lower states, in the DFT code (144 atoms): 49 s on one H100.", "r²SCAN relaxation and search for lower states of the perfect supercell, in the DFT code (144 atoms): 97 s on 8 vCPUs (AMD EPYC).", "r²SCAN relaxation and search for lower states, in the DFT code (144 atoms): 235 s on 8 vCPUs (AMD EPYC 9755)."]}